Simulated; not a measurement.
{"formula": "V12AlSb3", "space_group": "Pmmm", "property": "plasma frequency and Fermi velocity", "method": {"name": "r²SCAN", "program": "The DFT code and BoltzTraP2 26.3.1", "known_error": "In our tests on 28 metals, its plasma frequencies missed the measured ones by 13% in the median and were mostly too high, most of all in the magnets Fe and FeSn, at 1.7 and 2.6 times the measured."}, "notes": ["BoltzTraP2 interpolated the bands from 1050 irreducible k-points. The sums over the Fermi surface are at 300 K, without spin–orbit coupling. The plasma frequency is Drude's, unscreened. All electrons are taken to have one mean free path λ, which isn't calculated. Correlations that make electrons heavier are left out.", "These are the figures of the magnetic order that is given, and can change much with that order."], "caution": "The crystal's structure or ground state is in some doubt; see the notes after the results.", "structure": {"cell": {"a": 4.89, "b": 4.894, "c": 9.712}, "sites": [["V", "2i", 0.2669, 0, 0], ["V", "2j", 0.2511, 0, 0.5], ["V", "2r", 0, 0.5, 0.1191], ["V", "2r", 0, 0.5, 0.3745], ["V", "4v", 0.5, 0.2542, 0.2441], ["Al", "1f", 0.5, 0.5, 0], ["Sb", "1h", 0.5, 0.5, 0.5], ["Sb", "2q", 0, 0, 0.2488]], "relaxed_in": "r²SCAN", "starting_structure": "a guess, made by putting other elements into another crystal's structure, and relaxing or resizing it with learned potentials"}, "values": {"plasma_frequency_eV": 2.32, "rms_fermi_velocity_1e5_m_per_s": 1.85, "resistivity_times_mean_free_path_1e-16_ohm_m2": 18.6, "lowest_plasma_frequency_eV": 2.15, "highest_plasma_frequency_eV": 2.49, "resistivity_times_mean_free_path_along_best_axis_1e-16_ohm_m2": 16.9, "resistivity_times_mean_free_path_along_worst_axis_1e-16_ohm_m2": 21.1, "spin_polarisation_of_current_percent": 1}, "ground_state": {"method": "r²SCAN", "program": "dft", "energy_above_hull_meV_per_atom": 31, "magnetic_order": "ferromagnetic", "kind_of_order_is_decided_in_this_method": false}, "notes_on_the_results": {"notes": ["The plasma frequency is 2.49 eV along c, 2.30 along b and 2.15 along a, with a root mean square of 2.32.", "The resistivity times λ is 16.9 × 10⁻¹⁶ Ω m² along c, 18.2 along b and 21.1 along a, with a harmonic mean of 18.6.", "The mean plasma frequency is 1.65 eV for the majority spin and 1.63 eV for the minority spin, which add in squares. In these sums the two spins have 0.34 and 0.53 states per eV and atom, with root-mean-square velocities of 2.11 and 1.67 × 10⁵ m/s. With one relaxation time, the current's spin polarisation is 1%, in favour of the majority spin.", "The remaining notes are on the crystal's structure and ground state.", "The magnetic order is undecided, since the lowest states are too close to rank with confidence. DFT often gives a metal weak moments that the real one lacks, so this one's may not be real."]}, "run_times": {"this_property": ["r²SCAN single point with band energies, 9 runs (16 atoms, 392 k-points, spin-polarised): from 41 s (bands at 69 k-points) to 86 s (bands at 320 k-points) on 16 vCPUs (AMD EPYC), summing to 9.5 min.", "BoltzTraP2, band interpolation and Boltzmann transport, 4 runs (16 atoms): from 5 s (34 bands, 69 irreducible k-points) to 14 s (36 bands, 1,050 irreducible k-points) on 4 vCPUs (AMD EPYC), summing to 34 s.", "Together these used 2.6 vCPU-hours."]}}